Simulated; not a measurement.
{"formula": "BaGd2Si2S8", "space_group": "Cc", "property": "magnetic ground state among collinear orders", "method": {"name": "r²SCAN", "program": "dft", "known_error": "On compounds whose moments are Gd's in our tests, it told rightly whether a magnet has a net moment or is an antiferromagnet in 74 of 88, and gave a net moment to 14 of the 68 antiferromagnets. Its competing phases and elements may have used any of our builds. Put on one zero, their energies agreed within 0.13 meV per atom in nine of ten, but about one magnetic run in fifty ended in another state."}, "notes": ["The moments are spins alone, and a site's is that within a sphere whose radius is about 0.4 of its atom's shortest bond.", "A label such as Gd1 counts that element's sites, in the structure's order.", "The gap in r²SCAN is typically 20 to 30% too narrow, by our tests."], "caution": "Some of these results are doubtful; see the notes after them.", "structure": {"cell": {"a": 15.348, "b": 9.261, "c": 10.259, "beta": 120.29}, "sites": [["Ba", "4a", 0, 0.0644, 0], ["Gd", "4a", 0.1678, 0.4025, 0.4998], ["Gd", "4a", 0.3225, 0.0694, 0.011], ["Si", "4a", 0.2403, 0.2687, 0.2313], ["Si", "4a", 0.4036, 0.2231, 0.7695], ["S", "4a", 0.1658, 0.2652, 0.9902], ["S", "4a", 0.1759, 0.1448, 0.34], ["S", "4a", 0.2295, 0.4832, 0.2932], ["S", "4a", 0.255, 0.1484, 0.7016], ["S", "4a", 0.3825, 0.1789, 0.3005], ["S", "4a", 0.3845, 0.4287, 0.6711], ["S", "4a", 0.4866, 0.094, 0.701], ["S", "4a", 0.4885, 0.2175, 0.0104]], "relaxed_in": "r²SCAN", "starting_structure": "a guess, made by putting other elements into another crystal's structure, and relaxing or resizing it with learned potentials"}, "values": {"magnetic_order": "antiferromagnetic", "kind_of_order_is_decided_in_this_method": false, "net_moment_μB_per_formula_unit": 0.0, "site_moments_μB": {"Gd1": [6.99, -6.99], "Gd2": [6.97, -6.97]}, "list_of_orders": [{"order": "spins opposed in none of the Gd1–Gd2 pairs at 4.95 Å, none of the Gd2–Gd2 pairs at 5.29 Å, all of the Gd1–Gd2 pairs at 5.37 Å, none at 5.41 Å, none of the Gd1–Gd1 pairs at 5.44 Å, none of the Gd1–Gd2 pairs at 5.49 Å and all of the Gd1–Gd1 pairs at 7.31 Å", "energy_meV_per_magnetic_atom": -0.4}, {"order": "the ground state's order (spins opposed in none of the Gd1–Gd2 pairs at 4.95 Å, all of the Gd2–Gd2 pairs at 5.29 Å, half of the Gd1–Gd2 pairs at 5.37 Å, none at 5.41 Å, all of the Gd1–Gd1 pairs at 5.44 Å, all of the Gd1–Gd2 pairs at 5.49 Å and all of the Gd1–Gd1 pairs at 7.31 Å)", "energy_meV_per_magnetic_atom": -0.3}, {"order": "spins opposed in none of the Gd1–Gd2 pairs at 4.95 Å, all of the Gd2–Gd2 pairs at 5.29 Å, half of the Gd1–Gd2 pairs at 5.37 Å, none at 5.41 Å, all of the Gd1–Gd1 pairs at 5.44 Å, all of the Gd1–Gd2 pairs at 5.49 Å and none of the Gd1–Gd1 pairs at 7.31 Å", "energy_meV_per_magnetic_atom": -0.2}, {"order": "parallel spins", "energy_meV_per_magnetic_atom": 0}]}, "ground_state": {"method": "r²SCAN", "program": "dft", "energy_above_hull_meV_per_atom": 0}, "notes_on_the_results": {"notes": ["By their coarse meshes of k-points, the list's energies can be several meV off.", "The lowest orders that were compared lie within 1 meV per magnetic atom of each other, so in this method the crystal would order only below about 10 K, if at all, unless other pairs of spins couple more strongly.", "The magnetic order is undecided, since the lowest states are too close to rank with confidence. One of them has a net moment of 7.0 μB per formula unit, and the values are for another. Spins are parallel out to 4.95 Å, and opposed in all of the Gd2–Gd2 pairs at 5.29 Å and in half of the Gd1–Gd2 pairs at 5.37 Å. The spins form alternating (001) layers, 4.4 Å apart. The pairs that S bridges at over 140° are Gd–S–Gd at 5.37 Å (143°) and 5.44 Å (146°), all opposed.", "This is the lowest state found from 11 collinear starts. The list's distances and energies, per Gd, are from rougher runs with fewer k-points, on the structure relaxed from parallel spins. With the full k-points, and relaxed only where that promised a gain, this state lies 0.3 meV per Gd below parallel spins. Relaxing this order promised next to no gain, so its structure is the one to which the parallel start relaxed. The order that is lowest in the list has no final run to set against this one, so the pattern of the opposed spins is in doubt. The list leaves out further states, from −0.2 up."]}}